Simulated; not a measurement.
{"property": "nucleation of a metal on a surface: a small cluster, flat against heaped", "metal": "Ta", "atoms": 6, "substrate": "α-cristobalite SiO₂(101) with 4.9 F per nm²", "series": ["Ta clusters on α-cristobalite SiO₂(101) with 4.9 F per nm², by the number of atoms", "Clusters of 6 atoms on α-cristobalite SiO₂(101) with 4.9 F per nm², by the metal", "Clusters of 6 Ta atoms, by the substrate"], "slab": "The slab was cut from the bulk crystal, with two sheets of tetrahedra. Its lowest layers are held at the bulk's places, and their cut bonds are capped with H. Its top was annealed with the learned potential PET-MAD-S 1.6, and r²SCAN+rVV10 then chose among several forms. Its cell has 104 atoms.", "method": "Plane-wave PAW DFT, with a dipole correction, a 2×2 k-mesh and 0.03 eV of Gaussian smearing, from which the energies are extrapolated to none. r²SCAN+rVV10 (cutoff 570 eV) chose the structures. PBEsol (510 eV) and rev-vdW-DF2 (510 eV) relaxed those again wherever they give a value, with no wider search. All are on r²SCAN+rVV10's lattice. HSE06+D3(BJ) (510 eV) gives single points on r²SCAN+rVV10's structures. In the DFT code each final energy had a search for lower electronic states with collinear spins, which doesn't try every magnetic order. There is no spin–orbit, zero-point or thermal term, and no vibrations were calculated. The free atom is in each method's lowest state, which needn't be the real atom's.", "search": "The learned potentials PET-MAD-S v1.6.0 and PET-OMat-S v1.0.0 (with D3) and a third one relaxed 526 random, grown and altered starts, and any that split or came within 4.3 Å of its periodic image was dropped. r²SCAN+rVV10 at 450 eV on a 1×1 k-mesh shifted off Γ began to relax 16 of their low structures, and went on with 4, of which 3 had the full settings. A potential also chose some of the relaxations' steps, but every structure here ends on DFT's own forces (at most 0.06 eV/Å, or 0.08 in the other relaxed methods).", "definitions": "A cluster is heaped if an atom sits on top of others, or stands over 1.2 Å above one and clearly further from the slab, so an upright one counts. Any other is called flat, and can be tilted, puckered or even three-dimensional. Either may be a saddle. One under which a bond of the slab has parted counts apart, as reacted. Reactions, alloying and defects weren't searched for. But for their difference, the energies are of the lower of flat and heaped, and a positive binding is a gain.", "known_errors": "This method missed our own marks against measurements. In r²SCAN+rVV10, dimers' binding on metals had a median error of 47% (0.09 eV; always guessing the measured median gives 34%), too strong in 6 of 14, with the right sign in 10 of 11 changes over 0.1 eV. Lone atoms' binding, nearly all on metals, had a median error of 26% (0.53 eV; always guessing the measured median gives 15%), too strong in 21 of 26, with the right sign in 48 of 62 changes over 0.1 eV. Whether the flat cluster of six is the lower gave the observed wetting in 50 of 59 pairs, and wrongly said 'wets' in 9 and 'does not wet' in 0, while guessing that metals alone are wetted gets 50. No nitride, silica or passivated face was among these. A search of twice the effort from another seed, on 25 random pairs of this sort, ended over 0.1 eV lower for 8 of 129 structures and as much higher for 1 (by at most 1.2 eV, or 11% of that one's binding against free atoms). It found 6 forms that the first hadn't, and missed 3. With a denser mesh (and a metal one layer thicker) or a wider sheet, the binding per atom of 12 clusters of four against free atoms moved by at most 0.09 eV (2%). Heaped less flat moved by at most 0.11 eV (10% of its mean size), but for one case whose new search missed the lowest heap, by 2.0 eV.", "doubts": ["Some of these results are doubtful; see the notes after them."], "energies_eV": {"binding per atom, against lone adatoms": {"r²SCAN+rVV10": 4.92, "PBEsol": 5.75, "rev-vdW-DF2": 5.13, "HSE06+D3(BJ)": 4.5}, "binding of the last atom, against a lone adatom": {"r²SCAN+rVV10": 6.1, "PBEsol": 6.92, "rev-vdW-DF2": 6.19}, "energy per atom over the bulk metal": {"r²SCAN+rVV10": 3.16, "PBEsol": 3.09, "rev-vdW-DF2": 2.94}, "binding per atom, against free atoms": {"r²SCAN+rVV10": 5.14, "PBEsol": 5.85, "rev-vdW-DF2": 5.31, "HSE06+D3(BJ)": 4.89}, "binding against two clusters, of 4 and 2 atoms": {"r²SCAN+rVV10": 6.81, "PBEsol": 7.15, "rev-vdW-DF2": 6.64, "HSE06+D3(BJ)": 6.74}, "binding against two clusters, of 3 and 3 atoms": {"r²SCAN+rVV10": 7.16, "PBEsol": 7.31, "rev-vdW-DF2": 7.25}}, "agreement_on_the_sign": {"binding per atom, against lone adatoms": "all 4 methods agree"}, "forms_not_found": {"flat": "Of the flat structures that r²SCAN+rVV10 followed, 4 became heaped."}, "reacted_over_the_lowest_intact_in_r²SCAN+rVV10_eV": -2.37, "structures_in_r²SCAN+rVV10": {"surface_cell_ang": [[12.86, 0.0], [-2.05, 12.69]], "heaped": {"shape": "three-dimensional", "raised_atoms": 3, "distances_between_neighbours_ang": [2.44, 2.51, 2.54, 2.56, 2.57, 2.6, 2.64, 2.65, 2.69, 2.73, 2.77, 3.19, 3.22], "each_atom's_nearest_in_the_slab_ang": ["F 2.19", "F 4.54", "F 2.40", "O 2.20", "F 4.79", "Si 4.08"], "heights_over_the_clean_slab's_highest_atom_but_H_ang": [1.3, 3.54, 1.4, 0.76, 3.35, 2.78], "largest_move_of_a_slab_atom_but_H_ang": 1.56, "bader_charge_e": 1.24, "atoms'_Hirshfeld_moments_muB": [0.0, 0.7, 0.5, 0.1, 0.1, 0.5], "moment_of_the_cell_muB": 2.0, "highest_filled_and_lowest_empty_level_on_the_mesh_from_the_vacuum_eV": [-3.55, -2.75], "binding_within_the_cluster_lifted_off_and_frozen_eV": 28.17, "binding_of_that_frozen_cluster_to_the_slab_eV": 2.69, "distance_to_its_periodic_image_ang": 9.8, "atoms_from_its_middle_ang": ["Ta -1.27 -0.41 -0.89", "Ta -0.57 -1.45 1.35", "Ta 1.19 -1.34 -0.78", "Ta 0.67 1.17 -1.43", "Ta 1.04 0.38 1.16", "Ta -1.05 1.65 0.59"], "nearest_slab_atoms_ang": ["F -2.30 -0.46 -2.83", "O 0.57 1.81 -3.53", "F 2.64 -2.70 -2.14", "Si -0.94 0.67 -3.38"]}, "reacted": {"shape": "three-dimensional", "distances_between_neighbours_ang": [2.47, 2.53, 2.54, 2.56, 2.64, 2.66, 2.67, 2.72, 2.76, 2.77, 2.82, 2.98], "each_atom's_nearest_in_the_slab_ang": ["O 2.22, F 2.32", "O 2.20", "F 1.91", "F 2.17", "F 2.09", "O 2.36"], "heights_over_the_clean_slab's_highest_atom_but_H_ang": [0.19, 0.56, 1.43, 1.42, 2.65, 0.81], "slab_bonds_parted": {"F–Si": 2}, "largest_move_of_a_slab_atom_but_H_ang": 3.65, "bader_charge_e": 3.18, "atoms'_Hirshfeld_moments_muB": [0.0, 0.0, 0.4, 0.0, 0.0, -0.3], "moment_of_the_cell_muB": 0.0, "highest_filled_and_lowest_empty_level_on_the_mesh_from_the_vacuum_eV": [-4.23, -3.56], "distance_to_its_periodic_image_ang": 8.7, "atoms_from_its_middle_ang": ["Ta -0.79 -0.89 -0.99", "Ta 1.78 0.21 -0.61", "Ta 1.22 -2.14 0.25", "Ta -2.19 0.82 0.24", "Ta 0.04 0.05 1.47", "Ta -0.07 1.94 -0.37"], "nearest_slab_atoms_ang": ["F 1.46 -3.40 1.67", "F -1.83 0.38 2.34", "O 2.63 -0.40 -2.55", "O -1.11 -0.06 -3.02", "F -2.23 -2.50 -1.83", "O -0.87 2.55 -2.51", "Si -2.02 1.24 -2.26", "Si 1.74 -1.94 -2.28", "O 0.66 -1.86 -3.58", "Si -0.64 -1.10 -4.15"]}}, "states_in_HSE06+D3(BJ)": {"heaped": {"moment_of_the_cell_muB": 2.0, "highest_filled_and_lowest_empty_level_on_the_mesh_from_the_vacuum_eV": [-3.65, -2.47]}, "clean slab": {"band_edges_from_the_vacuum_on_a_2x2_mesh_through_Gamma_eV": [-10.29, -2.06]}}, "lone_adatom": {"binding_against_the_free_atom_eV": {"r²SCAN+rVV10": 0.23, "PBEsol": 0.1, "rev-vdW-DF2": 0.18, "HSE06+D3(BJ)": 0.39}, "in_r²SCAN+rVV10": {"each_atom's_nearest_in_the_slab_ang": ["F 3.10, O 3.45"], "heights_over_the_clean_slab's_highest_atom_but_H_ang": [1.34], "largest_move_of_a_slab_atom_but_H_ang": 0.04, "bader_charge_e": 0.11, "atoms'_Hirshfeld_moments_muB": [2.9], "moment_of_the_cell_muB": 3.0, "highest_filled_and_lowest_empty_level_on_the_mesh_from_the_vacuum_eV": [-4.72, -3.5]}}, "free_atom's_unpaired_electrons": {"r²SCAN+rVV10": 3.0, "PBEsol": 3.0, "rev-vdW-DF2": 3.0, "HSE06+D3(BJ)": 3.0}, "bulk_metal_cohesive_energy_eV": {"r²SCAN+rVV10": 8.3, "PBEsol": 8.93, "rev-vdW-DF2": 8.26}, "clean_slab_in_r²SCAN+rVV10": {"band_edges_from_the_vacuum_on_a_2x2_mesh_through_Gamma_eV": [-9.39, -2.32]}, "other_runs": "Those of the lone adatom, the clean slab and the other references are in this pair's record of two atoms, and each smaller cluster's in its own.", "notes_on_the_results": {"doubts": ["With 1, 2, 3, 4, 5 and 6 Ta a reacted structure lies lower in r²SCAN+rVV10, so the intact ones that the energies use are only metastable.", "The program questioned the state or energy of the heaped cluster of 5 in r²SCAN+rVV10 (unconfirmed_state)."]}, "run_times": ["relaxations with a learned potential, and not DFT, 4 runs (110 atoms): 1 to 31 s each on one shared H100.", "search for a cluster's structures on the learned potential PET-MAD-S v1.6.0 (110 atoms): 1,055 s on 8 vCPUs (AMD EPYC).", "search for a cluster's structures on the learned potential PET-OMat-S v1.0.0 (110 atoms): 837 s on 8 vCPUs (AMD EPYC).", "r²SCAN+rVV10 points of a first look at a cluster (first steps chosen on PET-MAD-S v1.6.0, corrected to them), in the DFT code, 3 runs (110 atoms): 474 to 1,500 s each on 8 vCPUs (AMD EPYC, Intel Xeon).", "r²SCAN+rVV10 points of a first look at a cluster (first steps chosen on PET-OMat-S v1.0.0, corrected to them), in the DFT code, 6 runs (110 atoms): 259 to 1,526 s each on 8 vCPUs (AMD EPYC, Intel Xeon).", "r²SCAN+rVV10 points of a first look at a cluster, in the DFT code, 7 runs (110 atoms): 261 to 1,637 s each on 8 vCPUs (AMD EPYC, AMD EPYC 9755, Intel Xeon).", "r²SCAN+rVV10 points that relax a cluster, in the DFT code, 2 runs (110 atoms): 458 to 968 s each on 8 vCPUs (AMD EPYC, Intel Xeon).", "r²SCAN+rVV10 points that relax a cluster (first steps chosen on PET-OMat-S v1.0.0, corrected to them), in the DFT code, 2 runs (110 atoms): 968 to 2,039 s each on 8 vCPUs (AMD EPYC, AMD EPYC 9755).", "r²SCAN+rVV10 points that relax a cluster, with the search for lower states, in the DFT code, 3 runs (110 atoms): 694 to 4,607 s each on 16 vCPUs (AMD EPYC, Intel Xeon).", "r²SCAN+rVV10 points that relax a cluster, with the search for lower states (first steps chosen on PET-OMat-S v1.0.0, corrected to them), in the DFT code (110 atoms): 907 s on 16 vCPUs (AMD EPYC).", "PBEsol points that relax a cluster, with the search for lower states, in the DFT code (110 atoms): 598 s on 16 vCPUs (AMD EPYC 9755).", "rev-vdW-DF2 points that relax a cluster, with the search for lower states, in the DFT code (110 atoms): 1,259 s on 16 vCPUs (Intel Xeon).", "HSE06+D3(BJ) single point of a cluster on its slab, with the search for lower states, in the DFT code (110 atoms): 4,460 s on 32 vCPUs (Intel Xeon).", "r²SCAN+rVV10 single points of a cluster lifted off its slab, with the search for lower states, in the DFT code (6 atoms): 511 s on 8 vCPUs (AMD EPYC 9755)."]}